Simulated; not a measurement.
{"material": "4H SiC(11-20) on Cmc2₁ Si₂N₂O(110)", "family": "junctions of semiconductors and insulators", "design": {"substrate": "Si2N2O", "film": "SiC 4H", "fit": 1}, "method": "One abrupt interface between two stoichiometric slabs in vacuum, at 0 K, with the film strained to the substrate. Indices are on the axes of each space group's standard setting. Each crystal was relaxed beforehand in r²SCAN+rVV10 in VASP. The learned potential PET-MAD ranked its faces and endings, and with D3 chose the arrangement, and but for magnetic metals and some other magnets set the film's thinning and inner displacements and each slab's far face, which DFT holds as they are. r²SCAN+rVV10 in our DFT code (PAW, 480 eV, dipole correction) relaxed up to 6 Å on each side of the interface, and the same atoms of each slab alone, for up to three pairs of endings. The values are those of the pair with the highest work of separation less the cost of its two cuts, which is the potential's less what the bare slabs gain in DFT. Band edges are those of the unstrained bulk crystals in HSE06, plus any spin–orbit shift from r²SCAN in VASP, lined up by the atoms' potentials in each slab's middle, and followed to the interface along any field there.", "check_against_measurements": {"summary": "The valence offsets were compared with published measurements on 103 pairs, whatever face was measured, and the conduction offsets on 40, many of them derived from measured gaps. They were 0.91 and 0.93 eV off (root mean square). Half of the valence offsets were within 0.38 eV, but 19 missed by over 1 eV, and the worst by 3.9 eV. Sorted afterwards, those with a face that is said to be made neutral by a partly filled plane, or with a warning of a field, did no better than predicting no change, and those with a gap of over 6 eV were about 1.2 eV off. The work and the dipole are unchecked. About a fifth of the library was added after this comparison: most of its magnets, ordered alloys and semimetals, every crystal of over 24 atoms, and those with Pr, Nd or a noble gas.", "properties": {"valence offset": {"bar": "missed, with a mean error in a change of 0.92 eV, against a bar of 0.35 and 1.76 for predicting no change", "least_change_taken_as_resolved": "0.95 eV"}, "conduction offset": {"bar": "missed, with a mean error in a change of 0.70 eV, against a bar of 0.35 and 1.42 for predicting no change", "least_change_taken_as_resolved": "0.95 eV"}}}, "warnings": ["Nothing tests how far the two crystals would react in time, or whether this interface could be grown. Other faces, endings or oxygen contents can give very different values."], "substrate": {"formula": "Si2N2O", "space_group": "Cmc2_1", "lattice_lengths_A": [8.874, 5.489, 4.849], "face": "(110)", "cells_in_the_ending": 1, "outer_planes_before_relaxing": "SiN, O at 0.6 Å, N at 1.2 Å, Si₂ at 1.6 Å", "on_the_relaxed_bare_face": "each element's outermost atom lies at a depth of 0.0 Å for N, 0.4 Å for Si and 0.5 Å for O", "hse06_gap_eV": 6.65, "r2scan_rvv10_gap_without_spin_orbit_coupling_eV": 5.54, "spin_orbit_coupling_included": false, "bare_ionisation_energy_eV": 7.83, "bare_electron_affinity_eV": 1.18}, "film": {"formula": "SiC", "space_group": "P6_3mc (4H)", "lattice_lengths_A": [3.074, 3.074, 10.063], "face": "(11-20)", "cells_in_the_ending": 1, "outer_planes_before_relaxing": "Si₄C₄, Si₄C₄ at 1.5 Å", "on_the_relaxed_bare_face": "each element's outermost atom lies at a depth of 0.0 Å for C and 0.2 Å for Si", "note": "The lattice lengths are the unstrained crystal's, and the bare levels the strained film's.", "hse06_gap_eV": 3.14, "r2scan_rvv10_gap_without_spin_orbit_coupling_eV": 2.57, "spin_orbit_coupling_included": false, "bare_ionisation_energy_eV": 6.35, "bare_electron_affinity_eV": 3.2}, "fit": "1 cell of SiC(11-20) on 2 of Si₂N₂O(110), with [1-100] along [1-10], in 50.6 Å² and 176 atoms; the film is strained by −2.0% and −3.6% in the plane and +1.1% along its normal", "values": {"valence_offset_eV": 1.87, "conduction_offset_eV": -1.64, "work_of_separation_J_per_m2": 3.49, "shortest_distance_across_A": 1.77, "interface_dipole_eV": 0.39, "alignment": "straddling (type I), with the lower conduction edge in SiC and the higher valence edge in SiC"}, "standard_errors": {}, "definitions": {"valence_offset_eV": "The film's valence edge less the substrate's.", "conduction_offset_eV": "The film's conduction edge less the substrate's.", "work_of_separation_J_per_m2": "The energy to part the interface into two relaxed slabs, with the film still strained.", "shortest_distance_across_A": "The shortest distance between an atom of the substrate and one of the film.", "interface_dipole_eV": "How far joining raises the film's levels against the substrate's, from where a common vacuum level puts them."}, "search": ["the learned potential PET-MAD, with D3's dispersion, relaxed 32 placings, and has a work of separation of 3.53 J/m² for this one", "Si₂N₂O ends, before relaxing and in one cell of its face, in SiN, O at 0.6 Å, N at 1.2 Å, Si₂ at 1.6 Å", "SiC ends, before relaxing and in one cell of its face, in Si₄C₄, Si₄C₄ at 1.5 Å"], "other_endings": [], "bonding": "shortest distance across 1.77 Å (Si–N, the film's atom first); contacts within 1.17 times their covalent radii and 0.7 Å of both atoms' shortest: Si–N 4.0 per nm² at 1.77–1.79 Å, C–Si 4.0 per nm² at 1.83–1.85 Å", "structure": {"cell_A": [[0.0, 5.217, 0.0], [-9.698, 0.0, 0.0], [0.0, 0.0, 50.4]], "symbols": "N Si O N Si Si N O Si N N Si O N Si Si N O Si N N Si O N Si Si N O Si N N Si O N Si Si N O Si N N Si O N Si Si N O Si N N Si O N Si Si N O Si N N Si O N Si Si N O Si N N Si O N Si Si N O Si N Si Si Si Si C C C C Si Si Si Si C C C C Si Si Si Si C C C C Si Si Si Si C C C C Si Si Si Si C C C C Si Si Si Si C C C C Si Si Si Si C C C C Si Si Si Si C C C C Si Si Si Si C C C C Si Si Si Si C C C C Si Si Si Si C C C C Si Si Si Si C C C C", "substrate_atoms": 80, "positions_from_the_learned_potential_A": [[-4.12, 2.26, 7.33], [-2.62, 2.62, 7.74], [-2.03, 4.1, 7.85], [-1.67, 1.46, 8.49], [-9.67, 1.68, 8.73], [-2.42, 0.01, 9.01], [-4.1, 0.19, 9.3], [-4.63, 2.77, 9.96], [-0.0, 4.31, 10.41], [-1.68, 4.71, 10.47], [-4.1, 4.51, 11.95], [-2.43, 4.88, 12.02], [-2.17, 1.17, 12.55], [-1.68, 3.77, 13.11], [-0.0, 4.01, 13.42], [-2.43, 2.33, 13.66], [-4.1, 2.56, 13.98], [-4.59, 5.16, 14.54], [-0.0, 1.45, 15.07], [-1.68, 1.84, 15.14], [-4.1, 1.61, 16.61], [-2.43, 1.99, 16.68], [-2.17, 3.5, 17.21], [-1.68, 0.89, 17.77], [-0.0, 1.12, 18.09], [-2.43, 4.66, 18.33], [-4.1, 4.89, 18.64], [-4.59, 2.27, 19.21], [-0.01, 3.79, 19.74], [-1.67, 4.18, 19.82], [-4.07, 3.85, 21.24], [-2.44, 4.34, 21.36], [-2.28, 0.68, 21.84], [-1.67, 3.26, 22.52], [-9.69, 3.45, 22.77], [-2.44, 1.77, 23.05], [-4.1, 2.04, 23.41], [-4.62, 4.66, 23.63], [-9.67, 1.0, 24.41], [-1.67, 1.06, 24.42], [-8.97, 2.26, 7.33], [-7.47, 2.62, 7.74], [-6.88, 4.1, 7.85], [-6.52, 1.46, 8.49], [-4.82, 1.68, 8.73], [-7.27, 0.01, 9.01], [-8.95, 0.19, 9.3], [-9.48, 2.77, 9.96], [-4.85, 4.31, 10.41], [-6.53, 4.71, 10.47], [-8.95, 4.51, 11.95], [-7.28, 4.88, 12.02], [-7.02, 1.17, 12.55], [-6.52, 3.77, 13.11], [-4.85, 4.01, 13.42], [-7.27, 2.33, 13.66], [-8.95, 2.56, 13.98], [-9.44, 5.16, 14.54], [-4.85, 1.45, 15.07], [-6.52, 1.84, 15.14], [-8.95, 1.61, 16.61], [-7.27, 1.99, 16.68], [-7.02, 3.5, 17.21], [-6.52, 0.89, 17.77], [-4.85, 1.12, 18.09], [-7.27, 4.66, 18.33], [-8.95, 4.89, 18.64], [-9.44, 2.27, 19.21], [-4.85, 3.78, 19.71], [-6.53, 4.15, 19.79], [-8.97, 4.02, 21.32], [-7.27, 4.31, 21.32], [-6.96, 0.59, 21.85], [-6.54, 3.17, 22.38], [-4.86, 3.39, 22.68], [-7.27, 1.74, 22.94], [-8.98, 1.93, 23.13], [-9.3, 4.51, 24.19], [-4.92, 0.85, 24.35], [-6.57, 1.29, 24.43], [-4.87, 1.39, 42.82], [-0.02, 0.94, 42.82], [-7.27, 4.78, 42.79], [-2.42, 2.76, 42.79], [-6.58, 1.15, 43.07], [-1.73, 1.18, 43.07], [-8.98, 4.56, 43.01], [-4.13, 2.98, 43.0], [-4.73, 3.82, 41.5], [-9.58, 3.73, 41.5], [-7.17, 2.0, 41.52], [-2.32, 0.34, 41.52], [-6.57, 3.74, 41.46], [-1.72, 3.81, 41.46], [-9.0, 1.98, 41.47], [-4.16, 0.35, 41.47], [-4.74, 1.2, 39.9], [-9.59, 1.13, 39.9], [-7.17, 4.62, 39.89], [-2.32, 2.93, 39.89], [-6.59, 1.16, 39.92], [-1.74, 1.17, 39.92], [-9.02, 4.59, 39.91], [-4.17, 2.96, 39.91], [-4.74, 3.79, 38.35], [-9.59, 3.76, 38.35], [-7.17, 2.01, 38.36], [-2.32, 0.32, 38.36], [-6.58, 3.77, 38.35], [-1.73, 3.78, 38.35], [-9.01, 2.0, 38.35], [-4.17, 0.33, 38.35], [-4.74, 1.18, 36.8], [-9.59, 1.16, 36.8], [-7.17, 4.63, 36.8], [-2.32, 2.92, 36.8], [-6.58, 1.17, 36.8], [-1.73, 1.17, 36.8], [-9.02, 4.62, 36.8], [-4.17, 2.93, 36.8], [-4.74, 3.79, 35.25], [-9.59, 3.76, 35.25], [-7.17, 2.02, 35.25], [-2.32, 0.31, 35.25], [-6.58, 3.77, 35.25], [-1.73, 3.77, 35.25], [-9.02, 2.01, 35.25], [-4.17, 0.32, 35.25], [-4.74, 1.18, 33.69], [-9.59, 1.16, 33.69], [-7.17, 4.63, 33.69], [-2.32, 2.92, 33.69], [-6.58, 1.17, 33.69], [-1.73, 1.17, 33.69], [-9.02, 4.62, 33.69], [-4.17, 2.93, 33.69], [-4.74, 3.79, 32.14], [-9.59, 3.76, 32.14], [-7.17, 2.02, 32.14], [-2.32, 0.31, 32.14], [-6.58, 3.77, 32.14], [-1.73, 3.77, 32.14], [-9.02, 2.01, 32.14], [-4.17, 0.32, 32.14], [-4.75, 1.19, 30.6], [-9.59, 1.14, 30.58], [-7.17, 4.62, 30.59], [-2.31, 2.93, 30.58], [-6.59, 1.16, 30.59], [-1.73, 1.17, 30.59], [-9.02, 4.6, 30.57], [-4.16, 2.94, 30.6], [-4.75, 3.81, 29.08], [-9.6, 3.74, 29.01], [-7.17, 2.01, 29.03], [-2.31, 0.32, 29.02], [-6.59, 3.77, 29.04], [-1.73, 3.78, 29.04], [-9.02, 1.98, 29.02], [-4.17, 0.34, 29.05], [-4.76, 1.23, 27.53], [-9.61, 1.1, 27.48], [-7.16, 4.59, 27.44], [-2.29, 2.96, 27.44], [-6.59, 1.14, 27.47], [-1.74, 1.18, 27.46], [-9.01, 4.56, 27.41], [-4.14, 2.96, 27.53], [-4.87, 3.95, 26.21], [-0.03, 3.63, 25.93], [-7.15, 2.02, 25.92], [-2.32, 0.29, 25.89], [-6.57, 3.71, 25.96], [-1.77, 3.81, 25.94], [-9.01, 1.9, 25.89], [-4.17, 0.41, 25.97]], "relaxed_positions_A": [[-4.12, 2.26, 7.33], [-2.62, 2.62, 7.74], [-2.03, 4.1, 7.85], [-1.67, 1.46, 8.49], [-9.67, 1.68, 8.73], [-2.42, 0.01, 9.01], [-4.1, 0.19, 9.3], [-4.63, 2.77, 9.96], [-0.0, 4.31, 10.41], [-1.68, 4.71, 10.47], [-4.1, 4.51, 11.95], [-2.43, 4.88, 12.02], [-2.17, 1.17, 12.55], [-1.68, 3.77, 13.11], [-0.0, 4.01, 13.42], [-2.43, 2.33, 13.66], [-4.1, 2.56, 13.98], [-4.59, 5.16, 14.54], [-0.0, 1.45, 15.07], [-1.68, 1.84, 15.14], [-4.1, 1.61, 16.61], [-2.43, 1.99, 16.68], [-2.17, 3.5, 17.21], [-1.68, 0.89, 17.77], [-0.0, 1.12, 18.09], [-2.43, 4.66, 18.33], [-4.1, 4.89, 18.64], [-4.59, 2.27, 19.21], [-0.01, 3.79, 19.75], [-1.67, 4.18, 19.82], [-4.07, 3.85, 21.24], [-2.43, 4.34, 21.37], [-2.28, 0.68, 21.83], [-1.67, 3.26, 22.52], [-9.69, 3.47, 22.79], [-2.43, 1.76, 23.06], [-4.1, 2.05, 23.42], [-4.62, 4.68, 23.62], [-9.67, 1.02, 24.42], [-1.67, 1.07, 24.43], [-8.97, 2.26, 7.33], [-7.47, 2.62, 7.74], [-6.88, 4.1, 7.85], [-6.52, 1.46, 8.49], [-4.82, 1.68, 8.73], [-7.27, 0.01, 9.01], [-8.95, 0.19, 9.3], [-9.48, 2.77, 9.96], [-4.85, 4.31, 10.41], [-6.53, 4.71, 10.47], [-8.95, 4.51, 11.95], [-7.28, 4.88, 12.02], [-7.02, 1.17, 12.55], [-6.52, 3.77, 13.11], [-4.85, 4.01, 13.42], [-7.27, 2.33, 13.66], [-8.95, 2.56, 13.98], [-9.44, 5.16, 14.54], [-4.85, 1.45, 15.07], [-6.52, 1.84, 15.14], [-8.95, 1.61, 16.61], [-7.27, 1.99, 16.68], [-7.02, 3.5, 17.21], [-6.52, 0.89, 17.77], [-4.85, 1.12, 18.09], [-7.27, 4.66, 18.33], [-8.95, 4.89, 18.64], [-9.44, 2.27, 19.21], [-4.85, 3.78, 19.72], [-6.53, 4.16, 19.79], [-8.97, 4.02, 21.32], [-7.27, 4.32, 21.33], [-6.96, 0.6, 21.85], [-6.53, 3.18, 22.38], [-4.86, 3.4, 22.69], [-7.27, 1.75, 22.95], [-8.98, 1.95, 23.15], [-9.3, 4.53, 24.16], [-4.92, 0.85, 24.38], [-6.57, 1.3, 24.44], [-4.87, 1.39, 42.86], [-0.02, 0.94, 42.86], [-7.27, 4.78, 42.82], [-2.42, 2.76, 42.82], [-6.58, 1.15, 43.11], [-1.73, 1.18, 43.11], [-8.98, 4.56, 43.04], [-4.13, 2.98, 43.04], [-4.74, 3.82, 41.53], [-9.58, 3.73, 41.53], [-7.17, 1.99, 41.55], [-2.32, 0.34, 41.55], [-6.57, 3.74, 41.49], [-1.72, 3.81, 41.49], [-9.0, 1.98, 41.51], [-4.16, 0.35, 41.51], [-4.74, 1.2, 39.93], [-9.59, 1.13, 39.93], [-7.17, 4.62, 39.93], [-2.33, 2.93, 39.93], [-6.59, 1.16, 39.96], [-1.74, 1.17, 39.96], [-9.02, 4.59, 39.95], [-4.17, 2.96, 39.95], [-4.74, 3.79, 38.39], [-9.59, 3.76, 38.39], [-7.17, 2.01, 38.4], [-2.32, 0.32, 38.4], [-6.58, 3.77, 38.38], [-1.73, 3.78, 38.38], [-9.02, 2.0, 38.39], [-4.17, 0.33, 38.39], [-4.74, 1.18, 36.84], [-9.59, 1.16, 36.84], [-7.17, 4.63, 36.84], [-2.32, 2.92, 36.84], [-6.58, 1.17, 36.84], [-1.73, 1.17, 36.84], [-9.02, 4.62, 36.84], [-4.17, 2.93, 36.84], [-4.74, 3.78, 35.28], [-9.59, 3.76, 35.28], [-7.17, 2.02, 35.28], [-2.32, 0.31, 35.28], [-6.58, 3.77, 35.28], [-1.73, 3.77, 35.28], [-9.02, 2.01, 35.28], [-4.17, 0.32, 35.28], [-4.74, 1.18, 33.73], [-9.59, 1.16, 33.73], [-7.17, 4.63, 33.73], [-2.32, 2.92, 33.73], [-6.58, 1.17, 33.73], [-1.73, 1.17, 33.73], [-9.02, 4.62, 33.73], [-4.17, 2.93, 33.73], [-4.74, 3.78, 32.17], [-9.59, 3.76, 32.17], [-7.17, 2.02, 32.17], [-2.32, 0.31, 32.17], [-6.58, 3.77, 32.17], [-1.73, 3.77, 32.17], [-9.02, 2.01, 32.17], [-4.17, 0.32, 32.17], [-4.75, 1.18, 30.63], [-9.6, 1.14, 30.62], [-7.17, 4.62, 30.62], [-2.32, 2.93, 30.62], [-6.58, 1.16, 30.62], [-1.73, 1.17, 30.62], [-9.02, 4.6, 30.61], [-4.16, 2.94, 30.63], [-4.76, 3.81, 29.11], [-9.6, 3.73, 29.05], [-7.17, 2.01, 29.06], [-2.32, 0.32, 29.05], [-6.59, 3.77, 29.08], [-1.73, 3.78, 29.07], [-9.02, 1.97, 29.05], [-4.17, 0.34, 29.08], [-4.76, 1.23, 27.56], [-9.61, 1.1, 27.51], [-7.16, 4.59, 27.47], [-2.3, 2.96, 27.47], [-6.59, 1.14, 27.5], [-1.74, 1.18, 27.48], [-9.01, 4.55, 27.44], [-4.14, 2.96, 27.55], [-4.86, 3.94, 26.22], [-0.03, 3.62, 25.98], [-7.14, 2.03, 25.95], [-2.32, 0.3, 25.92], [-6.57, 3.73, 25.96], [-1.78, 3.8, 25.95], [-9.01, 1.89, 25.91], [-4.18, 0.41, 25.99]], "largest_force_eV_per_A": 0.053}, "run_times": ["structure search with the learned potential PET-MAD and D3 (176 atoms): 453 s on 16 vCPUs (AMD EPYC).", "r²SCAN+rVV10 potentials and edges of a bulk crystal in our DFT code, 2 runs (8 to 10 atoms): 9 to 12 s each on 16 vCPUs (AMD EPYC).", "HSE06 band edges of a bulk crystal in our DFT code, 2 runs (8 to 10 atoms): 6 to 7 s each on 16 vCPUs (AMD EPYC).", "r²SCAN+rVV10 relaxation of a slab in our DFT code, 3 runs (80 to 176 atoms): 38 to 609 s each on 16 vCPUs (AMD EPYC).", "r²SCAN+rVV10 single point of a slab in our DFT code, 3 runs (80 to 176 atoms): 16 to 53 s each on 16 vCPUs (AMD EPYC, Intel Xeon)."]}